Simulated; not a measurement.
{"film": "amorphous InGaZnO₄ of low density (5.24 g/cm³)", "defect": "one added F", "series": "Added F atoms in amorphous InGaZnO₄ of low density (5.24 g/cm³), from site to site", "method": "Plane-wave PAW DFT in our DFT code, at the one k-point (¼, ¼, ¼) and at the film's own fixed lattice. r²SCAN found the structures, with the middle of a smooth cutoff at 330 eV in the searches and then at 540 eV. HSE06, DD-PBE0 and HISS are single points at those structures, at 510 eV. DD-PBE0 has 1/ε∞ = 0.307 of exact exchange, by the film's calculated ε∞, and HISS is a double range-separated hybrid. An even number of electrons was relaxed without spin, and then tested for a lower magnetic state in r²SCAN, but not in the hybrids. \"HSE06, relaxed\" is no single point, but has each structure converged again in HSE06. At each charge DFT relaxed starting structures about the site. Where a first round of those gave a form of the wanted sort, with an even number of electrons, a learned potential proposed more. The lowest form of that sort was taken, which needn't be the lowest in the cell. Where hops were searched, it then settled, step by step, into any lower minimum that it reaches with its charge kept, either over less than 0.2 eV or, if that minimum is no hop away, by a way no higher than its lowest hop. The film wasn't annealed about it. Only the ion F⁻ was searched, between the film's atoms or in the place of an O that it pushes out. The first starts lay within about 3.5 Å of the chosen O, and were followed wherever they relaxed to. A hop moves the defect by over 1.5 Å, or changes which anions are bonded to each other. It keeps its charge all the way, and in r²SCAN has a barrier back of at least 0.15 eV. Ways on which the charge leaves for a band weren't aimed at, and don't count. A move of under 2.5 Å counts only if the ion both loses a metal and gains one. Changing places with an O was hardly searched. A hop may only cross the void that it's in, and leaving that can take several times as much, so the lowest doesn't show how mobile it is. A hop's barrier is r²SCAN's highest saddle over the start, with no zero-point energy or correction for images. Where it has several, those within 0.1 eV of that one were tested too, and some lower ones, as where its prefactor is large. Its rate adds the waiting time over any of them that lengthens the wait by a quarter or more in some method. An untested one may still be the slowest. A rate is along that one way, and counts no time in any minimum but the start. A hop's end may fall further. A single hop may be undone, so these aren't the activation energies of diffusion. Climbing-image nudged elastic bands (NEBs) ran towards the likeliest neighbouring minima. A saddle was sought at each hump, and any that converged was relaxed down both sides, until saddles, or NEBs with no hump, joined the two ends, or a few rounds had run. The lowest hops found are given, with each sort of end in turn. Rates are from harmonic transition-state theory with quantum modes and no thermal expansion, times Skodje and Truhlar's tunnelling factor for a parabolic barrier. A prefactor is one saddle's rate divided by exp(−barrier/kT), so it includes the zero-point energy, which the barrier leaves out. Every method's rate has r²SCAN's prefactor, in which any other mode within 15 cm⁻¹ of zero counts as 15. The modes are the whole cell's, at the lower cutoff. Structures and charges are r²SCAN's. A way that was still unjoined after a few rounds of NEBs was dropped, unless those put it under every joined hop, in which case more were run. In, Ga and Zn count as bonded to O, F or N within 2.65, 2.35 and 2.5 Å, and to Cl within 0.35 more. Two anions are bonded within 2.1 Å, or 2.3 with Cl. A metal's count of O leaves out an added O₂. Its bond to O is broken or made if it passes that length by 0.15 Å on both sides.", "film's_making": "The film is modelled by 8 cubic, periodic and stoichiometric cells of 168 atoms, with no surface and no hydrogen of their own. A learned potential cooled each from a melt, at 10 K/ps from 1,900 to 700 K, in a swollen box that it then released, which left it less dense, with wider voids. r²SCAN relaxed the cells to zero pressure, though a cube keeps a shear stress of about 1 GPa, and aged them: it put a vacancy (neutral, and +2) or a proton at each O, or a hydride beside each metal atom, relaxed, undid that and relaxed again, and kept any form that was over 0.04 eV lower with no O–O or metal–metal bond. A wider search can still find lower ones. A sputtered or ALD film isn't made so, and its structure may differ.", "known_errors": "At 14 sites of seven such defects in two compositions, r²SCAN's search was repeated with about twice the starts and paths. Two, of F and Cl in an O's place, found lower starts and hadn't ended. Of the others' 14 lowest barriers, eight stayed within 0.05 eV, and six fell, by 3 to 23%, so a lower hop is often missed. Converged again in cells four times as large, in r²SCAN at the lower cutoff, 13 barriers moved by 0.06 eV (root mean square; 4% of their mean), and one of them by about 20%. Another, which moves 26 atoms, didn't converge there. At the same structures, 94 r²SCAN barriers, none of them O₂'s, differed in VASP by 0.05 eV (root mean square; 4% of their mean), and the oxide ion's by 9%. Against the RPA at the same structures, 131 barriers of F, Cl, N₂ and the oxide ion differed by 8% in r²SCAN, 4% in HSE06, 5% in DD-PBE0 and 14% in HISS (root mean squares, over their mean of 1.3 eV). These defects' prefactors weren't tested, and nor was the harmonic approximation.", "lab_check": "We know of no measured barrier or rate that is surely this defect's, so these values are unchecked.", "cell": {"atoms": "In24 Ga24 Zn24 O96", "side_Å": 13.43, "film's_density_g/cm³": 5.24}, "site": "cell 7, site 142, an O that was chosen at random, apart from its cell's others", "charges": [{"charge": "−1", "start": {"it_is": "a fluoride ion", "its_anions": [{"atom": "F", "its_metals_(and_how_many_O_each_has)": "In at 2.20 Å (4 O), In at 2.30 Å (4 O), In at 2.60 Å (5 O)", "Bader_charge_e": -0.81}]}, "search": "21 relaxations at neighbouring places, 36 NEBs and 44 saddles, some of which may be the same", "hops": [{"hop": "F moves to another place", "its_move_Å": 3.28, "its_metals": {"kept": "In2", "lost": "In", "gained": "In"}, "saddles_on_the_way": 1, "film's_change": {"furthest_move": "F by 3.28 Å", "move_over_0.5_Å": "1 F, 3 O, 1 In and 1 Ga", "bonds_broken": "1 Zn–O", "bonds_made": "1 In–O, 2 Ga–O and 1 Zn–O"}, "saddle": {"its_unstable_mode_moves_most": "F", "its_anions": [{"atom": "F", "its_metals_(and_how_many_O_each_has)": "In at 2.00 Å (4 O), In at 2.14 Å (5 O)", "Bader_charge_e": -0.8}], "atoms_within_3.5_Å_of_the_moving_F_xyz": "F 0.00 0.00 0.00; In 1.96 -0.37 0.09; In -2.12 0.28 -0.14; O -1.12 2.01 0.65; O -1.62 -1.65 -0.77; O 2.05 1.78 0.20; O 1.40 -2.27 0.83; Ga 0.54 2.75 0.48; Zn -0.20 -2.90 -0.32; O 2.41 -1.05 -1.78; O -2.57 1.66 -1.69", "imaginary_wavenumber_cm⁻¹": 154}, "end": {"it_is": "a fluoride ion", "its_anions": [{"atom": "F", "its_metals_(and_how_many_O_each_has)": "In at 2.14 Å (4 O), In at 2.39 Å (5 O), In at 2.56 Å (5 O)", "Bader_charge_e": -0.8}]}, "end_over_the_start_eV": {"r²SCAN": 0.64, "HSE06": 0.74, "DD-PBE0": 0.78, "HISS": 0.87, "HSE06, relaxed": 0.75}, "barrier_eV": {"r²SCAN": 1.59, "HSE06": 1.6, "DD-PBE0": 1.6, "HISS": 1.68, "HSE06, relaxed": 1.62}, "barrier's_range_across_methods": {"eV": 0.09, "percent_of_their_mean": 5}, "zero-point_change_eV": 0.0, "rates": {"100 °C": {"prefactor_THz": 0.42, "log10_of_the_rate_per_second": {"r²SCAN": -9.9, "HSE06": -10.0, "DD-PBE0": -10.0, "HISS": -11.0, "HSE06, relaxed": -10.2}, "range_in_decades": 1.2}, "250 °C": {"prefactor_THz": 0.43, "log10_of_the_rate_per_second": {"r²SCAN": -3.7, "HSE06": -3.8, "DD-PBE0": -3.8, "HISS": -4.5, "HSE06, relaxed": -3.9}, "range_in_decades": 0.8}, "400 °C": {"prefactor_THz": 0.43, "log10_of_the_rate_per_second": {"r²SCAN": -0.3, "HSE06": -0.4, "DD-PBE0": -0.3, "HISS": -0.9, "HSE06, relaxed": -0.5}, "range_in_decades": 0.6}}}, {"hop": "F moves to another place", "its_move_Å": 3.46, "its_metals": {"kept": "In", "lost": "In2", "gained": "Ga2Zn"}, "saddles_on_the_way": 2, "film's_change": {"furthest_move": "F by 3.46 Å", "move_over_0.5_Å": "1 F, 1 In, 4 O and 1 Zn", "bonds_broken": "1 Zn–O", "bonds_made": "2 In–O, 1 Ga–O and 2 Zn–O"}, "saddle": {"its_unstable_mode_moves_most": "O", "its_anions": [{"atom": "F", "its_metals_(and_how_many_O_each_has)": "Ga at 1.96 Å (4 O), Zn at 1.98 Å (3 O), In at 2.61 Å (5 O)", "Bader_charge_e": -0.8}], "moving_O's_metals": "Ga at 1.82 Å (4 O), Ga at 1.83 Å (4 O), Zn at 1.98 Å (4 O)", "atoms_within_3.5_Å_of_the_moving_O_xyz": "O 0.00 0.00 0.00; Ga 0.89 0.70 -1.43; Ga -0.16 -1.51 1.02; Zn -1.27 1.51 0.17; F -2.04 -1.29 0.52; O -0.11 2.26 -1.21; O 2.61 0.17 -1.06; O -0.44 -0.84 2.73; O 1.36 -2.48 0.64; Zn -2.75 -0.86 -1.28; O 0.71 0.08 -3.18; O -3.11 1.02 -0.41; Zn 2.74 -1.83 -0.57", "imaginary_wavenumber_cm⁻¹": 50}, "end": {"it_is": "a fluoride ion", "its_anions": [{"atom": "F", "its_metals_(and_how_many_O_each_has)": "Zn at 2.12 Å (4 O), Ga at 2.13 Å (4 O), Ga at 2.30 Å (4 O), In at 2.39 Å (5 O)", "Bader_charge_e": -0.81}]}, "end_over_the_start_eV": {"r²SCAN": 1.65, "HSE06": 1.67, "DD-PBE0": 1.67, "HISS": 1.74, "HSE06, relaxed": 1.67}, "barrier_eV": {"r²SCAN": 1.88, "HSE06": 1.92, "DD-PBE0": 1.92, "HISS": 2.01, "HSE06, relaxed": 1.93}, "barrier's_range_across_methods": {"eV": 0.13, "percent_of_their_mean": 7}, "zero-point_change_eV": 0.01, "rates": {"100 °C": {"prefactor_THz": 0.48, "log10_of_the_rate_per_second": {"r²SCAN": -13.7, "HSE06": -14.3, "DD-PBE0": -14.2, "HISS": -15.5, "HSE06, relaxed": -14.4}, "range_in_decades": 1.8}, "250 °C": {"prefactor_THz": 0.51, "log10_of_the_rate_per_second": {"r²SCAN": -6.4, "HSE06": -6.8, "DD-PBE0": -6.8, "HISS": -7.7, "HSE06, relaxed": -6.9}, "range_in_decades": 1.3}, "400 °C": {"prefactor_THz": 0.53, "log10_of_the_rate_per_second": {"r²SCAN": -2.4, "HSE06": -2.7, "DD-PBE0": -2.6, "HISS": -3.3, "HSE06, relaxed": -2.7}, "range_in_decades": 1.0}}}], "barriers_of_the_other_hops_that_were_found,_in_r²SCAN_at_the_lower_cutoff_eV": [2.01, 2.11, 2.12]}], "note_on_the_runs": "A run of rough relaxations has up to four, with the time of all and the steps of the longest.", "run_times": ["rough r²SCAN relaxations of a search, in our DFT code, 6 runs (169 atoms): 243 to 3,655 s each on 4 vCPUs (AMD EPYC, Intel Xeon).", "rough r²SCAN bands, with their saddles and descents, in our DFT code, 36 runs (169 atoms): 239 to 12,173 s each on 4 vCPUs (AMD EPYC, AMD EPYC 9755, Intel Xeon).", "r²SCAN saddle search and single point, in our DFT code, 2 runs (169 atoms): 514 to 552 s each on 8 vCPUs (Intel Xeon).", "single points in HSE06, DD-PBE0, HISS, with the search for lower states, in our DFT code, 4 runs (169 atoms): 40 to 44 s each on one H100.", "HSE06 saddle search and single point, in our DFT code, 2 runs (169 atoms): 30 to 33 s each on one H100.", "r²SCAN relaxation and single point, in our DFT code, 2 runs (169 atoms): 216 to 431 s each on 8 vCPUs (AMD EPYC, Intel Xeon).", "HSE06 relaxation and single point, in our DFT code, 2 runs (169 atoms): 24 to 31 s each on one H100.", "the whole cell's rough r²SCAN force constants, by finite differences, in our DFT code, 3 runs (169 atoms): 240 to 281 s each on one H100."]}